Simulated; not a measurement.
{"material": "I4/mmm Ca₄Bi₂O(001) on Pa-3 SrN₂O₆(100)", "family": "junctions of semiconductors and insulators", "design": {"substrate": "SrN2O6", "film": "Ca4Bi2O", "fit": 1}, "method": "One abrupt interface between two stoichiometric slabs in vacuum, at 0 K, with the film strained to the substrate. Indices are on the axes of each space group's standard setting. Each crystal was relaxed beforehand in r²SCAN+rVV10 in VASP. The learned potential PET-MAD ranked its faces and endings, and with D3 chose the arrangement, and but for magnetic metals and some other magnets set the film's thinning and inner displacements and each slab's far face, which DFT holds as they are. r²SCAN+rVV10 in our DFT code (PAW, 480 eV, dipole correction) relaxed up to 6 Å on each side of the interface, and the same atoms of each slab alone, for up to three pairs of endings. The values are those of the pair with the highest work of separation less the cost of its two cuts, which is the potential's less what the bare slabs gain in DFT. Band edges are those of the unstrained bulk crystals in HSE06, plus any spin–orbit shift from r²SCAN in VASP, lined up by the atoms' potentials in each slab's middle, and followed to the interface along any field there.", "check_against_measurements": {"summary": "The valence offsets were compared with published measurements on 103 pairs, whatever face was measured, and the conduction offsets on 40, many of them derived from measured gaps. They were 0.91 and 0.93 eV off (root mean square). Half of the valence offsets were within 0.38 eV, but 19 missed by over 1 eV, and the worst by 3.9 eV. Sorted afterwards, those with a face that is said to be made neutral by a partly filled plane, or with a warning of a field, did no better than predicting no change, and those with a gap of over 6 eV were about 1.2 eV off. The work and the dipole are unchecked. About a fifth of the library was added after this comparison: most of its magnets, ordered alloys and semimetals, every crystal of over 24 atoms, and those with Pr, Nd or a noble gas.", "properties": {"valence offset": {"bar": "missed, with a mean error in a change of 0.92 eV, against a bar of 0.35 and 1.76 for predicting no change", "least_change_taken_as_resolved": "0.95 eV"}, "conduction offset": {"bar": "missed, with a mean error in a change of 0.70 eV, against a bar of 0.35 and 1.42 for predicting no change", "least_change_taken_as_resolved": "0.95 eV"}}}, "known_limit": "Our DFT code often warns that a k-mesh, which is shifted off Γ, lacks the crystal's symmetry. For 107 bulk crystals with that warning, the HSE06 gaps were within 0.1 eV of VASP's. Its effect on the slabs is untested.", "warnings": ["Only those faces of SrN₂O₆ that have small cells were tried, so it may have one of lower energy.", "Nothing tests how far the two crystals would react in time, or whether this interface could be grown. Other faces, endings or oxygen contents can give very different values."], "caution": "Some of these results are doubtful; see the notes after them.", "substrate": {"formula": "SrN2O6", "space_group": "Pa-3", "lattice_lengths_A": [7.684, 7.684, 7.684], "face": "(100)", "cells_in_the_ending": 1, "outer_planes_before_relaxing": "O₄, N₂ at 0.5 Å, Sr₂O₂ at 1.7 Å, O₂ at 1.9 Å", "on_the_relaxed_bare_face": "each element's outermost atom lies at a depth of 0.0 Å for O, 0.6 Å for N and 1.9 Å for Sr", "hse06_gap_eV": 5.78, "r2scan_rvv10_gap_without_spin_orbit_coupling_eV": 4.31, "spin_orbit_coupling_included": true, "bare_ionisation_energy_eV": 9.64, "bare_electron_affinity_eV": 3.86}, "film": {"formula": "Ca4Bi2O", "space_group": "I4/mmm", "lattice_lengths_A": [4.722, 4.722, 16.466], "face": "(001)", "cells_in_the_ending": 1, "outer_planes_before_relaxing": "Ca, Bi at 0.4 Å, Ca₂O at 2.7 Å", "on_the_relaxed_bare_face": "each element's outermost atom lies at a depth of 0.0 Å for Ca, 0.2 Å for Bi and 2.4 Å for O", "note": "The lattice lengths are the unstrained crystal's, and the bare levels the strained film's.", "hse06_gap_eV": 0.92, "r2scan_rvv10_gap_without_spin_orbit_coupling_eV": 1.15, "spin_orbit_coupling_included": true, "bare_ionisation_energy_eV": 3.68, "bare_electron_affinity_eV": 2.75}, "fit": "5 cells of Ca₄Bi₂O(001) on 2 of SrN₂O₆(100), with [120] along [011], in 118.1 Å² and 285 atoms; the film is strained by +2.9% and +2.9% in the plane and −1.3% along its normal", "values": {"valence_offset_eV": 5.47, "conduction_offset_eV": 0.61, "work_of_separation_J_per_m2": 0.41, "shortest_distance_across_A": 2.36, "interface_dipole_eV": -0.49, "alignment": "staggered (type II), with the lower conduction edge in SrN₂O₆ and the higher valence edge in Ca₄Bi₂O"}, "standard_errors": {}, "definitions": {"valence_offset_eV": "The film's valence edge less the substrate's.", "conduction_offset_eV": "The film's conduction edge less the substrate's.", "work_of_separation_J_per_m2": "The energy to part the interface into two relaxed slabs, with the film still strained.", "shortest_distance_across_A": "The shortest distance between an atom of the substrate and one of the film.", "interface_dipole_eV": "How far joining raises the film's levels against the substrate's, from where a common vacuum level puts them."}, "search": ["the learned potential PET-MAD, with D3's dispersion, relaxed 32 placings, and has a work of separation of 0.64 J/m² for this one", "SrN₂O₆ ends, before relaxing and in one cell of its face, in O₄, N₂ at 0.5 Å, Sr₂O₂ at 1.7 Å, O₂ at 1.9 Å", "Ca₄Bi₂O ends, before relaxing and in one cell of its face, in Ca, Bi at 0.4 Å, Ca₂O at 2.7 Å"], "other_endings": [], "bonding": "shortest distance across 2.36 Å (Ca–O, the film's atom first); contacts within 1.17 times their covalent radii and 0.7 Å of both atoms' shortest: Ca–O 5.9 per nm² at 2.36–2.76 Å, Ca–N 0.8 per nm² at 2.88 Å", "structure": {"cell_A": [[7.684, 7.684, 0.0], [-7.684, 7.684, 0.0], [0.0, 0.0, 56.0]], "symbols": "O O O O N N O O Sr Sr O O N N O O O O O O O O N N O O Sr Sr O O N N O O O O O O O O N N O O Sr Sr O O N N O O O O O O O O N N O O Sr Sr O O N N O O O O O O O O N N O O Sr Sr O O N N O O O O O O O O N N O O Sr Sr O O N N O O O O O O O O N N O O Sr Sr O O N N O O O O O O O O N N O O Sr Sr O O N N O O O O O O O O N N O O Sr Sr O O N N O O O O O O O O N N O O Sr Sr O O N N O O O O Ca Bi Ca Ca O Bi Ca Ca Bi Ca Ca O Bi Ca Ca Bi Ca Ca O Bi Ca Ca Bi Ca Ca O Bi Ca Ca Bi Ca Ca O Bi Ca Ca Bi Ca Ca O Bi Ca Ca Bi Ca Ca O Bi Ca Ca Bi Ca Ca O Bi Ca Ca Bi Ca Ca O Bi Ca Ca Bi Ca Ca O Bi Ca Ca Bi Ca Ca O Bi Ca Ca Bi Ca Ca O Bi Ca Ca Bi Ca Ca O Bi Ca Ca Bi Ca Ca O Bi Ca Ca Bi Ca Ca O Bi Ca", "substrate_atoms": 180, "positions_from_the_learned_potential_A": [[-2.05, 10.96, 6.56], [5.9, 7.11, 6.56], [-0.3, 9.7, 6.79], [4.14, 5.86, 6.8], [5.25, 6.26, 7.17], [-1.4, 10.1, 7.17], [5.74, 5.78, 8.25], [-1.9, 9.62, 8.25], [7.62, 7.69, 8.49], [-3.77, 11.53, 8.49], [-5.44, 9.24, 8.47], [1.59, 5.4, 8.47], [-5.0, 8.83, 9.57], [1.15, 4.99, 9.58], [0.22, 5.59, 10.14], [-4.06, 9.43, 10.14], [1.66, 3.98, 10.12], [-5.51, 7.83, 10.12], [-1.69, 7.85, 10.6], [-2.16, 11.69, 10.61], [4.03, 5.57, 10.65], [-0.19, 9.41, 10.65], [-2.64, 12.71, 11.14], [-1.21, 8.87, 11.14], [-2.1, 13.2, 12.16], [-1.74, 9.36, 12.16], [0.0, 3.84, 12.33], [-3.84, 7.68, 12.33], [2.1, 2.17, 12.49], [1.74, 6.01, 12.49], [2.65, 2.65, 13.52], [1.2, 6.49, 13.52], [-4.01, 9.78, 14.0], [0.17, 5.94, 14.0], [1.68, 7.52, 14.07], [2.17, 3.67, 14.07], [-1.68, 11.36, 14.42], [5.52, 7.52, 14.42], [-0.17, 9.78, 14.49], [4.01, 5.94, 14.49], [5.04, 6.49, 14.97], [-1.2, 10.33, 14.97], [5.59, 6.01, 16.0], [-1.74, 9.85, 16.0], [0.0, 0.0, 16.17], [3.84, 3.84, 16.17], [-5.59, 9.36, 16.34], [1.74, 5.52, 16.34], [-5.04, 8.88, 17.36], [1.2, 5.04, 17.36], [0.17, 5.59, 17.84], [-4.01, 9.43, 17.84], [1.68, 4.01, 17.91], [-5.52, 7.85, 17.91], [-1.68, 7.85, 18.27], [-2.17, 11.69, 18.27], [4.01, 5.59, 18.33], [-0.17, 9.43, 18.33], [5.04, 5.04, 18.81], [-1.2, 8.88, 18.81], [-2.1, 13.2, 19.84], [-1.74, 9.36, 19.84], [0.0, 3.84, 20.01], [-3.84, 7.68, 20.01], [2.17, 2.28, 20.32], [1.71, 6.01, 20.34], [-4.98, 10.38, 21.37], [1.17, 6.42, 21.37], [-3.96, 9.82, 21.83], [0.15, 5.84, 21.83], [1.63, 7.42, 21.97], [2.24, 3.7, 21.97], [-1.5, 11.37, 22.33], [5.62, 7.59, 22.26], [-0.29, 9.58, 22.21], [4.14, 6.02, 22.37], [5.12, 6.61, 22.86], [-1.11, 10.28, 22.81], [5.64, 6.21, 23.95], [-1.58, 9.9, 23.93], [-7.51, 7.73, 23.65], [-3.72, 11.58, 23.86], [-5.24, 9.01, 24.4], [1.87, 5.63, 24.23], [-4.27, 8.74, 25.15], [1.22, 4.91, 25.0], [0.09, 5.24, 25.41], [-3.63, 9.72, 25.68], [1.73, 3.83, 25.43], [-3.92, 7.59, 25.38], [-2.05, 3.28, 6.56], [-1.78, 7.11, 6.56], [-0.3, 2.01, 6.79], [-3.55, 5.86, 6.8], [-2.44, 6.26, 7.17], [-1.4, 2.42, 7.17], [-1.94, 5.78, 8.25], [-1.9, 1.94, 8.25], [-0.07, 7.69, 8.49], [-3.77, 3.85, 8.49], [2.25, 9.24, 8.47], [1.59, 13.08, 8.47], [2.69, 8.83, 9.57], [1.15, 12.67, 9.58], [0.22, 13.27, 10.14], [3.62, 9.43, 10.14], [1.66, 11.67, 10.12], [2.17, 7.83, 10.12], [5.99, 7.85, 10.6], [-2.16, 4.0, 10.61], [-3.65, 5.57, 10.65], [-0.19, 1.72, 10.65], [-2.64, 5.03, 11.14], [6.48, 8.87, 11.14], [-2.1, 5.52, 12.16], [5.94, 9.36, 12.16], [-0.0, 11.53, 12.33], [3.84, 7.68, 12.33], [2.1, 9.85, 12.49], [-5.94, 6.01, 12.49], [2.65, 10.33, 13.52], [-6.49, 6.49, 13.52], [3.67, 9.78, 14.0], [0.17, 13.62, 14.0], [-6.01, 7.52, 14.07], [2.17, 11.36, 14.07], [-1.68, 3.67, 14.42], [-2.17, 7.52, 14.42], [-0.17, 2.1, 14.49], [-3.67, 5.94, 14.49], [-2.65, 6.49, 14.97], [-1.2, 2.65, 14.97], [-2.1, 6.01, 16.0], [-1.74, 2.17, 16.0], [0.0, 7.68, 16.17], [-3.84, 3.84, 16.17], [2.1, 9.36, 16.34], [1.74, 13.2, 16.34], [2.65, 8.88, 17.36], [1.2, 12.72, 17.36], [0.17, 13.27, 17.84], [3.67, 9.43, 17.84], [1.68, 11.69, 17.91], [2.17, 7.85, 17.91], [6.01, 7.85, 18.27], [-2.17, 4.01, 18.27], [-3.67, 5.59, 18.33], [-0.17, 1.74, 18.33], [-2.65, 5.04, 18.81], [-1.2, 1.2, 18.81], [-2.1, 5.52, 19.84], [5.94, 9.36, 19.84], [-0.0, 11.53, 20.01], [3.84, 7.68, 20.01], [2.05, 9.73, 20.29], [-5.89, 5.93, 20.2], [2.52, 10.19, 21.33], [-6.43, 6.46, 21.18], [3.5, 9.64, 21.9], [0.24, 13.63, 21.71], [-5.96, 7.52, 21.67], [2.03, 11.24, 21.84], [-1.82, 3.59, 22.25], [-2.38, 7.41, 22.36], [-0.12, 2.26, 22.42], [-3.79, 5.78, 22.28], [-2.84, 6.35, 22.83], [-1.19, 2.72, 22.88], [-2.33, 5.86, 23.88], [-1.62, 2.3, 23.99], [-0.22, 7.5, 23.84], [3.69, 11.41, 23.81], [1.62, 9.63, 24.2], [1.63, 13.21, 24.16], [1.99, 9.17, 25.29], [1.68, 13.38, 25.4], [0.81, 14.12, 25.94], [3.01, 9.61, 25.88], [-5.08, 5.16, 26.04], [1.32, 8.25, 25.85], [0.67, 3.8, 49.44], [-5.48, 8.42, 49.32], [-0.1, 1.5, 46.98], [2.97, 3.04, 46.98], [0.67, 3.8, 47.03], [-5.48, 8.41, 44.7], [0.67, 3.8, 44.36], [-5.48, 8.41, 41.48], [0.67, 3.81, 41.14], [2.98, 3.03, 38.86], [-0.1, 1.5, 38.86], [-5.48, 8.41, 38.86], [0.67, 3.8, 36.58], [-5.48, 8.41, 36.24], [0.67, 3.8, 33.35], [-5.47, 8.42, 33.01], [-0.09, 1.57, 30.74], [2.96, 3.08, 30.73], [0.68, 3.83, 31.01], [-5.5, 8.46, 28.58], [-4.01, 5.41, 28.2], [-2.41, 9.95, 49.44], [-0.87, 6.88, 49.32], [-3.17, 7.65, 46.98], [-0.1, 9.18, 46.98], [-2.41, 9.95, 47.03], [-0.87, 6.88, 44.7], [-2.4, 9.95, 44.36], [-0.87, 6.88, 41.48], [-2.4, 9.95, 41.14], [-0.1, 9.18, 38.86], [-3.17, 7.65, 38.86], [-0.87, 6.88, 38.86], [-2.4, 9.95, 36.58], [-0.87, 6.88, 36.24], [-2.4, 9.95, 33.35], [-0.86, 6.88, 33.01], [-3.17, 7.69, 30.77], [-0.13, 9.16, 30.72], [-2.42, 9.95, 30.97], [-0.93, 6.89, 28.41], [0.55, 3.85, 27.58], [6.82, 6.88, 49.44], [0.67, 11.49, 49.32], [-1.64, 12.26, 46.98], [1.44, 13.79, 46.98], [6.81, 6.88, 47.03], [0.67, 11.49, 44.7], [6.82, 6.88, 44.36], [0.67, 11.49, 41.48], [6.82, 6.88, 41.14], [1.44, 13.79, 38.86], [-1.64, 12.26, 38.86], [0.67, 11.49, 38.86], [6.82, 6.88, 36.58], [0.67, 11.49, 36.24], [6.82, 6.88, 33.35], [0.67, 11.49, 33.01], [-1.68, 12.2, 30.71], [1.43, 13.78, 30.79], [6.83, 6.86, 30.68], [0.62, 11.41, 28.5], [2.25, 8.47, 28.11], [-3.94, 5.34, 49.44], [5.28, 9.95, 49.32], [2.97, 10.72, 46.98], [-1.64, 4.57, 46.98], [-3.94, 5.34, 47.03], [5.28, 9.95, 44.7], [-3.94, 5.34, 44.36], [5.28, 9.95, 41.48], [-3.94, 5.34, 41.14], [-1.63, 4.57, 38.86], [2.97, 10.72, 38.86], [5.28, 9.95, 38.86], [-3.94, 5.34, 36.58], [5.28, 9.95, 36.24], [-3.94, 5.34, 33.35], [5.28, 9.95, 33.01], [3.0, 10.7, 30.72], [-1.59, 4.59, 30.72], [-3.96, 5.34, 30.73], [-2.31, 2.33, 28.41], [-0.68, 14.48, 28.18], [2.21, 8.41, 49.44], [3.74, 5.34, 49.32], [1.44, 6.11, 46.98], [4.51, 7.65, 46.98], [2.2, 8.41, 47.03], [3.74, 5.34, 44.7], [2.21, 8.41, 44.36], [3.74, 5.34, 41.48], [2.21, 8.42, 41.14], [4.51, 7.64, 38.86], [1.44, 6.11, 38.86], [3.74, 5.34, 38.86], [2.21, 8.41, 36.58], [3.74, 5.34, 36.24], [2.21, 8.41, 33.35], [3.75, 5.34, 33.01], [1.44, 6.08, 30.68], [4.54, 7.62, 30.67], [2.23, 8.4, 30.69], [3.77, 5.32, 28.27], [-2.53, 9.82, 27.78]], "relaxed_positions_A": [[-2.05, 10.96, 6.56], [5.9, 7.11, 6.56], [-0.3, 9.7, 6.79], [4.14, 5.86, 6.8], [5.25, 6.26, 7.17], [-1.4, 10.1, 7.17], [5.74, 5.78, 8.25], [-1.9, 9.62, 8.25], [7.62, 7.69, 8.49], [-3.77, 11.53, 8.49], [-5.44, 9.24, 8.47], [1.59, 5.4, 8.47], [-5.0, 8.83, 9.57], [1.15, 4.99, 9.58], [0.22, 5.59, 10.14], [-4.06, 9.43, 10.14], [1.66, 3.98, 10.12], [-5.51, 7.83, 10.12], [-1.69, 7.85, 10.6], [-2.16, 11.69, 10.61], [4.03, 5.57, 10.65], [-0.19, 9.41, 10.65], [-2.64, 12.71, 11.14], [-1.21, 8.87, 11.14], [-2.1, 13.2, 12.16], [-1.74, 9.36, 12.16], [0.0, 3.84, 12.33], [-3.84, 7.68, 12.33], [2.1, 2.17, 12.49], [1.74, 6.01, 12.49], [2.65, 2.65, 13.52], [1.2, 6.49, 13.52], [-4.01, 9.78, 14.0], [0.17, 5.94, 14.0], [1.68, 7.52, 14.07], [2.17, 3.67, 14.07], [-1.68, 11.36, 14.42], [5.52, 7.52, 14.42], [-0.17, 9.78, 14.49], [4.01, 5.94, 14.49], [5.04, 6.49, 14.97], [-1.2, 10.33, 14.97], [5.59, 6.01, 16.0], [-1.74, 9.85, 16.0], [0.0, 0.0, 16.17], [3.84, 3.84, 16.17], [-5.59, 9.36, 16.34], [1.74, 5.52, 16.34], [-5.04, 8.88, 17.36], [1.2, 5.04, 17.36], [0.17, 5.59, 17.84], [-4.01, 9.43, 17.84], [1.68, 4.01, 17.91], [-5.52, 7.85, 17.91], [-1.68, 7.85, 18.27], [-2.17, 11.69, 18.27], [4.01, 5.59, 18.33], [-0.17, 9.43, 18.33], [5.04, 5.04, 18.81], [-1.2, 8.88, 18.81], [-2.1, 13.2, 19.84], [-1.74, 9.36, 19.84], [0.0, 3.84, 20.01], [-3.84, 7.68, 20.01], [2.17, 2.3, 20.25], [1.75, 5.98, 20.24], [-4.94, 10.41, 21.28], [1.18, 6.45, 21.26], [-3.92, 9.83, 21.7], [0.14, 5.89, 21.71], [1.64, 7.45, 21.83], [2.28, 3.72, 21.89], [-1.53, 11.41, 22.24], [5.62, 7.62, 22.16], [-0.26, 9.65, 22.1], [4.14, 6.05, 22.3], [5.15, 6.64, 22.77], [-1.12, 10.32, 22.71], [5.67, 6.24, 23.85], [-1.58, 9.91, 23.81], [-7.47, 7.81, 23.7], [-3.75, 11.64, 23.96], [-5.13, 9.16, 24.22], [1.81, 5.61, 24.09], [-4.2, 8.78, 24.99], [1.16, 4.91, 24.91], [0.03, 5.24, 25.31], [-3.54, 9.68, 25.61], [1.74, 3.9, 25.44], [-4.0, 7.6, 25.22], [-2.05, 3.28, 6.56], [-1.78, 7.11, 6.56], [-0.3, 2.01, 6.79], [-3.55, 5.86, 6.8], [-2.44, 6.26, 7.17], [-1.4, 2.42, 7.17], [-1.94, 5.78, 8.25], [-1.9, 1.94, 8.25], [-0.07, 7.69, 8.49], [-3.77, 3.85, 8.49], [2.25, 9.24, 8.47], [1.59, 13.08, 8.47], [2.69, 8.83, 9.57], [1.15, 12.67, 9.58], [0.22, 13.27, 10.14], [3.62, 9.43, 10.14], [1.66, 11.67, 10.12], [2.17, 7.83, 10.12], [5.99, 7.85, 10.6], [-2.16, 4.0, 10.61], [-3.65, 5.57, 10.65], [-0.19, 1.72, 10.65], [-2.64, 5.03, 11.14], [6.48, 8.87, 11.14], [-2.1, 5.52, 12.16], [5.94, 9.36, 12.16], [0.0, 11.53, 12.33], [3.84, 7.68, 12.33], [2.1, 9.85, 12.49], [-5.94, 6.01, 12.49], [2.65, 10.33, 13.52], [-6.49, 6.49, 13.52], [3.67, 9.78, 14.0], [0.17, 13.62, 14.0], [-6.01, 7.52, 14.07], [2.17, 11.36, 14.07], [-1.68, 3.67, 14.42], [-2.17, 7.52, 14.42], [-0.17, 2.1, 14.49], [-3.67, 5.94, 14.49], [-2.65, 6.49, 14.97], [-1.2, 2.65, 14.97], [-2.1, 6.01, 16.0], [-1.74, 2.17, 16.0], [0.0, 7.68, 16.17], [-3.84, 3.84, 16.17], [2.1, 9.36, 16.34], [1.74, 13.2, 16.34], [2.65, 8.88, 17.36], [1.2, 12.72, 17.36], [0.17, 13.27, 17.84], [3.67, 9.43, 17.84], [1.68, 11.69, 17.91], [2.17, 7.85, 17.91], [6.01, 7.85, 18.27], [-2.17, 4.01, 18.27], [-3.67, 5.59, 18.33], [-0.17, 1.74, 18.33], [-2.65, 5.04, 18.81], [-1.2, 1.2, 18.81], [-2.1, 5.52, 19.84], [5.94, 9.36, 19.84], [0.0, 11.53, 20.01], [3.84, 7.68, 20.01], [2.09, 9.79, 20.19], [-5.91, 5.97, 20.14], [2.58, 10.27, 21.24], [-6.48, 6.52, 21.11], [3.57, 9.72, 21.77], [0.18, 13.69, 21.62], [-6.0, 7.58, 21.6], [2.09, 11.3, 21.75], [-1.82, 3.64, 22.13], [-2.34, 7.43, 22.24], [-0.13, 2.28, 22.29], [-3.79, 5.82, 22.16], [-2.82, 6.37, 22.72], [-1.22, 2.73, 22.75], [-2.31, 5.88, 23.76], [-1.68, 2.27, 23.82], [-0.2, 7.51, 23.84], [3.66, 11.46, 23.86], [1.7, 9.53, 23.99], [1.6, 13.24, 24.02], [2.04, 9.14, 25.13], [1.63, 13.4, 25.28], [0.73, 14.07, 25.85], [2.93, 9.74, 25.78], [-5.13, 5.15, 25.93], [1.42, 8.18, 25.69], [0.67, 3.8, 49.13], [-5.48, 8.41, 49.01], [-0.1, 1.49, 46.67], [2.97, 3.03, 46.67], [0.67, 3.8, 46.72], [-5.48, 8.41, 44.39], [0.67, 3.8, 44.05], [-5.48, 8.41, 41.17], [0.67, 3.8, 40.82], [2.98, 3.03, 38.54], [-0.1, 1.49, 38.55], [-5.48, 8.41, 38.54], [0.67, 3.8, 36.27], [-5.48, 8.41, 35.92], [0.67, 3.8, 33.04], [-5.48, 8.41, 32.7], [-0.09, 1.54, 30.44], [2.95, 3.06, 30.43], [0.68, 3.83, 30.57], [-5.53, 8.44, 28.26], [-3.98, 5.4, 27.98], [-2.41, 9.94, 49.13], [-0.87, 6.87, 49.01], [-3.18, 7.64, 46.67], [-0.1, 9.18, 46.67], [-2.41, 9.94, 46.72], [-0.87, 6.87, 44.39], [-2.41, 9.94, 44.05], [-0.87, 6.87, 41.17], [-2.4, 9.95, 40.82], [-0.1, 9.17, 38.54], [-3.17, 7.64, 38.55], [-0.87, 6.87, 38.54], [-2.4, 9.94, 36.27], [-0.87, 6.87, 35.92], [-2.4, 9.94, 33.04], [-0.87, 6.87, 32.7], [-3.18, 7.66, 30.48], [-0.12, 9.15, 30.44], [-2.43, 9.94, 30.48], [-0.91, 6.9, 28.14], [0.61, 3.83, 27.61], [6.81, 6.87, 49.13], [0.67, 11.48, 49.01], [-1.64, 12.25, 46.67], [1.43, 13.79, 46.67], [6.81, 6.87, 46.72], [0.67, 11.48, 44.39], [6.82, 6.87, 44.05], [0.67, 11.48, 41.17], [6.82, 6.87, 40.82], [1.44, 13.78, 38.54], [-1.64, 12.25, 38.55], [0.67, 11.48, 38.54], [6.82, 6.87, 36.27], [0.67, 11.48, 35.92], [6.82, 6.87, 33.04], [0.67, 11.48, 32.7], [-1.67, 12.22, 30.43], [1.42, 13.78, 30.49], [6.82, 6.85, 30.41], [0.61, 11.4, 28.22], [2.29, 8.45, 27.92], [-3.94, 5.33, 49.13], [5.28, 9.95, 49.01], [2.97, 10.71, 46.67], [-1.64, 4.57, 46.67], [-3.94, 5.33, 46.72], [5.28, 9.94, 44.39], [-3.94, 5.33, 44.05], [5.28, 9.94, 41.17], [-3.94, 5.33, 40.82], [-1.63, 4.56, 38.54], [2.97, 10.71, 38.55], [5.28, 9.94, 38.54], [-3.94, 5.33, 36.27], [5.28, 9.94, 35.92], [-3.94, 5.33, 33.04], [5.28, 9.95, 32.7], [3.0, 10.7, 30.44], [-1.6, 4.58, 30.42], [-3.95, 5.33, 30.43], [-2.31, 2.29, 28.1], [-0.71, 14.47, 27.92], [2.2, 8.41, 49.13], [3.74, 5.33, 49.01], [1.44, 6.1, 46.67], [4.51, 7.64, 46.67], [2.2, 8.41, 46.72], [3.74, 5.33, 44.39], [2.2, 8.41, 44.05], [3.74, 5.33, 41.17], [2.21, 8.41, 40.82], [4.51, 7.64, 38.54], [1.44, 6.1, 38.55], [3.74, 5.33, 38.54], [2.21, 8.41, 36.27], [3.74, 5.33, 35.92], [2.21, 8.41, 33.04], [3.74, 5.33, 32.7], [1.45, 6.09, 30.4], [4.55, 7.63, 30.4], [2.24, 8.4, 30.41], [3.78, 5.33, 28.03], [-2.5, 9.85, 27.82]], "largest_force_eV_per_A": 0.239}, "notes_on_the_results": {"warnings": ["The joined cell has rearranged, moving an atom of O in SrN₂O₆ by 1.6 Å, and another search could end elsewhere."]}, "run_times": ["structure search with the learned potential PET-MAD and D3 (285 atoms): 1,476 s on 16 vCPUs (AMD EPYC).", "r²SCAN+rVV10 potentials and edges of a bulk crystal in our DFT code, 2 runs (7 to 36 atoms): 6 to 9 s each on 16 vCPUs (AMD EPYC, Intel Xeon).", "HSE06 band edges of a bulk crystal in our DFT code (36 atoms): 16 s on 60 vCPUs (AMD EPYC).", "HSE06 band edges of a bulk crystal in our DFT code (7 atoms): 7 s on 16 vCPUs (AMD EPYC).", "r²SCAN+rVV10 relaxation of a slab in our DFT code, 3 runs (105 to 285 atoms): 54 to 2,734 s each on 16 vCPUs (AMD EPYC).", "r²SCAN+rVV10 single point of a slab in our DFT code, 3 runs (105 to 285 atoms): 26 to 308 s each on 16 vCPUs (AMD EPYC, Intel Xeon)."]}